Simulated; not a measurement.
{"title": "Diffusion of In through MoSi₂, as an interstitial", "series": ["Guests in MoSi₂, between the sites", "In in silicides, between the sites"], "method": "Plane-wave PAW DFT in our DFT code, in a neutral periodic cell of the ideal crystal, of fixed size, at 0 K, with no zero-point energy or spin–orbit coupling. The learned potential PET-OMat-S 1.0 proposed starting structures, and gives none of the values. r²SCAN relaxed them with quicker settings: a 2×2×2 k-mesh, a smearing of 0.2 eV, coarser grids, larger cores for a host's late metals, and plane waves that fade out around 390 eV. r²SCAN's energies are single points at those structures, on a 5×5×5 mesh (interpolated from a coarser one) with that cutoff at 450 eV and a search for lower electronic and magnetic states, and are extrapolated from a smearing of 0.1 eV to none. PBEsol, RPBE and optB86b-vdW gave single points on the coarse mesh, with spin only where r²SCAN has moments and with those structures stretched to each one's own lattice, and take r²SCAN's correction for the mesh.", "search": "The potential found 10 forms and tried 72 paths between them. r²SCAN then made 25 relaxations, screened the saddles that could matter by single points, and made 16 climbing-image elastic bands, from bent starts. No saddle's vibrations were calculated. The search lets the guest push out a host atom that stays near, but adds no other defect to the ideal crystal. This is diffusion through the perfect lattice, while in a real film grain boundaries are often much faster.", "definitions": "The migration barrier is the highest saddle of the lowest path found on which the guest can travel without end, over the defect's lowest form. The highest saddle over the guest's own element is the solution energy plus the barrier. The guest comes from body-centred tetragonal In. A relaxation volume is by how much the defect would swell the crystal at a fixed shape (which the bulk modulus also assumes), and directions are on the conventional cell's three axes.", "known_errors": "Interstitials' barriers in compounds haven't been checked against measurements. In tests, a final mesh 1.6 times as dense moved 9 barriers by 0.01 eV on average (0.4% of their size, and 0.03 eV at most), and 21 vacancies' formation energies by 0.03 eV on average (1.4% of their size, and 0.13 eV at most). Cells of twice the size moved 14 barriers by 0.09 eV on average (3.0% of their size, and 0.39 eV at most), and 12 vacancies' formation energies by 0.07 eV on average (2.3% of their size, and 0.29 eV at most). VASP in our DFT code's place moved 7 barriers by 0.01 eV on average (0.3% of their size, and 0.02 eV at most), and 4 vacancies' formation energies by 0.01 eV on average (0.3% of their size, and 0.02 eV at most). The search can miss a lower path or form. Of 53 routes that a test searched again, twice as hard and with other potentials, 4 ended with a saddle or a resting form over 0.1 eV lower, and 2 with one that much higher, by up to 23% of the barrier. ", "doubts": ["Some of these results are doubtful; see the notes after them."], "host": {"name": "MoSi₂", "structure": "tetragonal MoSi₂ type", "space_group": "I4/mmm (139)", "r²SCAN lattice constants, Å": [3.202, 3.202, 7.819], "r²SCAN bulk modulus, GPa": 219, "supercell": "192 sites, at least 15.01 Å from their images", "formation energy, eV per atom": {"r²SCAN": -0.47, "PBEsol": -0.6, "RPBE": -0.46, "optB86b-vdW": -0.46}, "r²SCAN mean Bader charges, e": {"Mo": 0.15, "Si": -0.08}, "r²SCAN chemical potentials, in eV from the pure elements'": {"Mo-rich": {"Mo": 0.0, "Si": -0.71}, "Si-rich": {"Mo": -1.41, "Si": 0.0}}}, "values": {"migration barrier, eV": {"r²SCAN": 2.04, "PBEsol": 1.94, "RPBE": 1.89, "optB86b-vdW": 1.84}, "solution energy, eV": {"r²SCAN": 7.26, "PBEsol": 7.24, "RPBE": 7.18, "optB86b-vdW": 7.0}, "highest saddle over the guest's own element, eV": {"r²SCAN": 9.29, "PBEsol": 9.18, "RPBE": 9.08, "optB86b-vdW": 8.84}, "directions": "That barrier is for travel within the (0 0 1) plane or any equivalent.", "migration barrier in all three dimensions (an upper bound), eV": {"r²SCAN": 3.64, "PBEsol": 3.68, "RPBE": 3.38, "optB86b-vdW": 3.38}, "agreement": "r²SCAN, PBEsol, RPBE and optB86b-vdW put the migration barrier from 1.84 to 2.04 eV, a spread of 10% of r²SCAN's value."}, "rates": {"about": "Each is log₁₀ of a rate in s⁻¹, as ν exp(−E/kT) with that functional's energy. ν is 2.6 THz, the frequency in a sine-shaped well of the limiting hop's r²SCAN height, length and mass. That leaves out the entropy and the number of equivalent hops, which can add two or more decades, and an error of 0.1 eV is 0.75 decades at 400 °C.", "one interstitial's passages over the highest saddle": {"100 °C": {"r²SCAN": -15.1, "PBEsol": -13.8, "RPBE": -13.2, "optB86b-vdW": -12.5}, "400 °C": {"r²SCAN": -2.8, "PBEsol": -2.1, "RPBE": -1.8, "optB86b-vdW": -1.4}, "800 °C": {"r²SCAN": 2.8, "PBEsol": 3.3, "RPBE": 3.5, "optB86b-vdW": 3.8}}}, "the lowest form, in r²SCAN": {"form": "The guest is on a site of Si, 0.06 Å from its centre. An atom of Si (3.7 Å from the guest) lies off the sites, 2.18 Å from an atom of Si.", "guest's nearest atoms' distances, Å": {"Si": [2.58, 2.64, 2.67, 2.69, 2.73, 3.17, 3.18, 3.23, 3.28], "Mo": [2.68, 2.71, 2.72, 2.72, 2.75]}, "guest's moment, μB": 0.0, "relaxation volume, Å³": 28.1, "atoms around the guest (x y z from it, Å)": "Si 1.23 1.71 1.49; Si 0.01 0.04 -2.64; Si -1.65 -1.61 1.35; Mo -1.64 -1.62 -1.37; Si 1.60 -1.65 1.39; Mo -0.01 0.03 2.71; Mo 1.64 -1.66 -1.40; Mo -1.63 1.70 -1.36; Si -1.67 1.69 1.34; Mo 1.67 1.71 -1.34; Si 0.00 -3.17 -0.04; Si -3.18 0.04 -0.03; Si 3.20 -0.44 -0.08; Si -0.03 3.28 -0.05"}, "the highest saddle, in r²SCAN": {"on a hop in which": "the guest moves 2.39 Å, an atom of Si moves 1.86 Å and an atom of Si moves 1.86 Å", "guest's nearest atoms' distances, Å": {"Si": [2.34, 2.34, 2.36, 2.37], "Mo": [2.62, 2.62, 2.63, 2.72]}, "guest's Bader charge, e": -0.59, "guest's Bader volume, Å³": 16.2, "guest's moment, μB": 0.0, "relaxation volume, Å³": 32.0, "atoms around the guest (x y z from it, Å)": "Si 0.14 2.22 0.72; Si 0.14 -2.22 0.72; Si 2.29 0.00 -0.58; Si -2.34 0.00 -0.41; Mo 0.14 -1.73 -1.96; Mo 0.14 1.73 -1.96; Mo -1.60 0.00 2.09; Mo 1.79 0.00 2.05; Si -1.46 0.00 -3.11"}, "path": {"about": "Energies here are r²SCAN's with the quicker settings, over form A, which is the lowest with the final ones. These hops can be repeated without end, and each round advances the guest by 2.26 Å along [1 1 0] on average.", "forms": {"A": {"energy, eV": 0.0, "form": "The guest is on a site of Si, 0.06 Å from its centre. An atom of Si (3.7 Å from the guest) lies off the sites, 2.18 Å from an atom of Si."}, "B": {"energy, eV": 0.86, "form": "The guest is on a site of Si, 0.4 Å from its centre. An atom of Si (2.3 Å from the guest) lies off the sites, 2.15 Å from an atom of Si."}}, "hops": [{"from": "B", "to": "A", "in which": "an atom of Si moves 1.45 Å and an atom of Si moves 1.34 Å", "top, eV": 1.01}, {"from": "A", "to": "A", "in which": "an atom of Si moves 1.81 Å and an atom of Si moves 1.81 Å", "top, eV": 1.86}, {"from": "A", "to": "B", "in which": "an atom of Si moves 1.45 Å and an atom of Si moves 1.34 Å", "top, eV": 1.01}, {"from": "B", "to": "B", "in which": "the guest moves 2.39 Å, an atom of Si moves 1.86 Å and an atom of Si moves 1.86 Å", "top, eV": 2.03}]}, "notes_on_the_results": {"doubts": ["With the quicker settings r²SCAN also found a structure 0.29 eV under the lowest interstitial, in which the defect has come apart or disordered the host. It isn't counted."]}, "run_times": ["r²SCAN relaxation of the perfect supercell, in our DFT code (192 atoms): 129 s on 16 vCPUs (AMD EPYC).", "r²SCAN single points at the full cutoff, on the fine mesh with a search for lower electronic states, and on the coarse mesh, in our DFT code, 5 runs (192 to 193 atoms): 718 to 2,904 s each on 32 vCPUs (AMD EPYC, Intel Xeon).", "single points in PBEsol, RPBE, optB86b-vdW, in our DFT code, 2 runs (192 to 193 atoms): 216 to 1,475 s each on 8 vCPUs (AMD EPYC, AMD EPYC 9755).", "relaxations of a reference crystal or molecule in each functional, in our DFT code, 8 runs (1 to 8 atoms): 5 to 59 s each on 8 vCPUs (AMD EPYC).", "a search for forms and paths with the learned potential PET-OMat-S 1.0, which only proposes structures (193 atoms): 1,051 s on 8 vCPUs (Intel Xeon).", "a stretch of the search for the lowest path, which is many r²SCAN relaxations and elastic bands, in our DFT code, 9 runs (193 atoms): 1,587 to 4,566 s each on 16 vCPUs (AMD EPYC, Intel Xeon)."]}